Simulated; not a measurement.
{"formula": "Ta2Mn3Al", "space_group": "P6_3/mmc", "property": "Bader charges", "method": {"name": "r²SCAN, with Bader's analysis of the density", "program": "our DFT code", "known_error": "In our tests on over 100 crystals, our DFT code's and VASP's mean charges of an element differed by 0.01 e in the median, and by about 0.3 e at most, in perchlorates, where our DFT code's match a calculation with all the electrons."}, "notes": ["A Bader charge is not an oxidation state: in a salt it's usually smaller, and in an alloy it also counts how the atoms share the space.", "Our own script averages the atoms' charges, and gives any maximum of the density on a bond between two like atoms of a non-metal or metalloid to those atoms.", "Electrons between the atoms, as in an electride, count as an atom's unless the density has a maximum there.", "The values leave out spin–orbit coupling.", "The remaining notes are on the crystal's structure and ground state.", "r²SCAN can give a metal moments that are too large, or that the real one lacks, and can choose the wrong order."], "caution": "The crystal's structure or ground state is in some doubt; see the notes after the results.", "structure": {"cell": {"a": 4.94, "c": 8.157}, "sites": [["Ta", "4f", "1/3", "2/3", 0.0657], ["Mn", "6h", 0.8277, 0.6554, 0.25], ["Al", "2a", 0, 0, 0]], "relaxed_in": "r²SCAN", "starting_structure": "a guess, made by putting other elements into another crystal's structure, and relaxing or resizing it with learned potentials"}, "values": {"mean_charges_e": {"Ta": 0.57, "Mn": -0.69, "Al": 0.93}, "mean_basin_volumes_Å3": {"Ta": 16.6, "Mn": 14.5, "Al": 9.2}}, "ground_state": {"method": "r²SCAN", "program": "our DFT code", "energy_above_hull_meV_per_atom": 0, "magnetic_order": "antiferromagnetic"}, "notes_on_the_results": {"notes": ["The remaining notes are on the crystal's structure and ground state.", "A non-collinear magnetic order, of which none was calculated, is likely to be lower.", "In its magnetic order, a distortion strains the crystal by up to 1.6% and shifts atoms by up to 0.04 Å, which is averaged out in the structure that is given."]}, "run_times": {"this_property": ["Our DFT code, r²SCAN single point with Bader charges (12 atoms, 480 k-points, spin-polarised): 80 s on 16 vCPUs (AMD EPYC)."]}}